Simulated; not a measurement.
{"formula": "LaAl8", "space_group": "I4/mmm", "property": "orbital make-up of the electronic states", "method": {"name": "r²SCAN, with Löwdin's projections of the states", "program": "our DFT code", "known_error": "In our tests on 61 crystals, our DFT code and VASP agreed within 0.05 eV on a centre and 1 point on a share nine times in ten, but another choice of orbitals often changes a share by 10 to 60% of itself, and typically moves a centre by 0.1 eV, or by 0.3 for an early metal's d and 0.7 for a metal's p."}, "notes": ["Our DFT code projects the states on free atoms' orbitals, made orthogonal by Löwdin's method, and our own script averages over energy, so counts and shares are approximate.", "A shell's centre is the mean energy of the middle 80% of its filled states, over all its element's atoms, and its marks are the means around their 10% and 90% points. Its count includes its share of the bonds, so a formally empty shell has one too.", "Energies are from the Fermi level, and states are counted down to −12 eV, or −17 for La 5d and Al 3p. A shell may have gaps between its marks, so its centre is a mean and needn't be a level. Weight in a distant band can pull a mark far out, and the centre too.", "Densities of states are of both spins, and are converged to about 5%, except beside narrow peaks and in dips. Those at the Fermi level are averaged over about 0.1 eV, so beside a steep edge they take in its tail.", "The rest of the states lies in shells that aren't named, such as most elements' outer s, or in no orbital, as between the atoms. Most metals' empty p shells aren't projected on, so their neighbours' counts and shares take in part of that weight.", "The d shell of La is wide enough to take in part of the neighbours' states, so its weight in the filled states and at the Fermi level can be too high.", "The f shell of La is empty in the free atom, so its count is mixed in from other states, and its weight in the filled states and at the Fermi level depends much on the projection."], "values": {"filled_shells": {"La 5d": {"electrons_per_atom": 2.8, "centre_eV": -2.49, "lower_mark_eV": -5.8, "upper_mark_eV": -0.5}, "La 4f": {"electrons_per_atom": 0.2, "centre_eV": -1.13, "lower_mark_eV": -3.8, "upper_mark_eV": -0.1}, "Al 3p": {"electrons_per_atom": 2.0, "centre_eV": -4.05, "lower_mark_eV": -8.6, "upper_mark_eV": -0.9}}, "states_at_the_fermi_level_per_eV_per_atom": 0.45, "mean_states_per_eV_per_atom_in_ranges_from_the_fermi_level": {"−1.5 to 0 eV": 0.37, "−0.3 to 0 eV": 0.42, "0 to 0.3 eV": 0.43, "0 to 1.5 eV": 0.5}, "shares_at_the_fermi_level_percent": {"Al 3p": 50, "La 5d": 15, "La 4f": 5, "the rest": 30}, "states_at_the_fermi_level_per_eV_per_atom_of_its_element": {"La 5d": 0.58, "La 4f": 0.19, "Al 3p": 0.25}}, "structure": {"cell": {"a": 8.903, "c": 4.285}, "sites": [["La", "2a", 0, 0, 0], ["Al", "8h", 0.3134, 0.3134, 0], ["Al", "8i", 0.3501, 0, 0]], "relaxed_in": "r²SCAN", "starting_structure": "a guess, made by putting other elements into a known structure and scaling its cell"}, "ground_state": {"method": "r²SCAN", "program": "our DFT code", "energy_above_hull_meV_per_atom": 154, "magnetic_order": "none"}, "notes_on_the_results": {"notes": ["Within 1.5 eV of the Fermi level the density of states, per eV and atom and averaged over about 0.1 eV, is highest (0.62) at the upper end of that range. Within 1.5 eV of the Fermi level it is lowest (0.31) at −0.75 eV."]}, "run_times": {"this_property": ["Our DFT code, r²SCAN single point with density of states (9 atoms, 9×9×9 k-mesh, 17×17×17 k-mesh for the density of states): 15 s on 16 vCPUs (Intel Xeon)."]}}